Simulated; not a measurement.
{"series": "The slip by 1/3[2 -1 -1 0] on (0 1 -1 2) in corundum-type crystals", "what_changes": "the crystal", "about": "These values are gathered from the members' own records, and the series may have further members that aren't given here. A pair of members is compared in the methods that have both. The methods disagree on it if two put it in opposite orders, each by more than any stated margin, and it's otherwise too close to tell if one is within that margin. Signs are counted likewise. A percentage is null where the mean size is within the margin. Agreement between methods doesn't show that they're right.", "quantities": [{"quantity": "the highest energy on the straight path, in mJ/m²", "methods_and_checks": ["r²SCAN relaxed a member in the DFT code, with plane waves and PAW, and any other functional is a single point on that structure, scaled to its own volume but for HSE06 and TASK. The energy of slip hasn't been checked against measurements."], "members": [{"member": "Al2O3", "note": "A relaxation ended before it had converged. On the straight path the crystal came apart at 0.31, 0.38, 0.44 and 0.50 of the vector, so the energy there is that of two constrained faces, and no barrier to slip.", "r2SCAN": 4649.0, "HSE06": 4431.0, "PBEsol": 4388.0, "LDA": 4798.0}, {"member": "Ga2O3", "note": "A relaxation ended before it had converged. On the straight path the crystal came apart at 0.38, 0.44, 0.46 and 0.50 of the vector, so the energy there is that of two constrained faces, and no barrier to slip.", "r2SCAN": 3705.0, "HSE06": 3479.0, "PBEsol": 3393.0, "LDA": 3821.0}], "agreement": {"margin": 5.0, "all methods": {"on_each_member's_sign": {"agree": 2, "disagree": 0}, "on_each_pair's_order": {"agree": 1, "disagree": 0}}, "HSE06 against r2SCAN": {"on_each_member's_sign": {"agree": 2, "disagree": 0}, "on_each_pair's_order": {"agree": 1, "disagree": 0}, "mean_difference": -222.0, "mean_absolute_difference_as_percent_of_the_mean_size": 5.3, "mean_absolute_difference_in_changes_between_members_as_percent_of_their_mean_size": 0.8}, "PBEsol against r2SCAN": {"on_each_member's_sign": {"agree": 2, "disagree": 0}, "on_each_pair's_order": {"agree": 1, "disagree": 0}, "mean_difference": -286.0, "mean_absolute_difference_as_percent_of_the_mean_size": 6.9, "mean_absolute_difference_in_changes_between_members_as_percent_of_their_mean_size": 5.4}, "LDA against r2SCAN": {"on_each_member's_sign": {"agree": 2, "disagree": 0}, "on_each_pair's_order": {"agree": 1, "disagree": 0}, "mean_difference": 132.0, "mean_absolute_difference_as_percent_of_the_mean_size": 3.2, "mean_absolute_difference_in_changes_between_members_as_percent_of_their_mean_size": 3.5}}}]}